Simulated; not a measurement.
{"material": "Pm-3m YAg(110) on P-3m1 CaCd₂Sb₂(0001)", "family": "metals on semiconductors and insulators", "design": {"substrate": "CaCd2Sb2", "film": "YAg", "fit": 1}, "method": "One abrupt interface between two stoichiometric slabs in vacuum, at 0 K, with the film strained to the substrate. Indices are on the axes of each space group's standard setting. Each crystal was relaxed beforehand in r²SCAN+rVV10 in VASP. The learned potential PET-MAD ranked its faces and endings, and with D3 chose the arrangement, and but for magnetic metals and some other magnets set the film's thinning and inner displacements and each slab's far face, which DFT holds as they are. r²SCAN+rVV10 in our DFT code (PAW, 480 eV, dipole correction) relaxed up to 6 Å on each side of the interface, and the same atoms of each slab alone, for up to three pairs of endings. The values are those of the pair with the highest work of separation less the cost of its two cuts, which is the potential's less what the bare slabs gain in DFT. Band edges are those of the unstrained bulk crystals in HSE06, plus any spin–orbit shift from r²SCAN in VASP, lined up by the atoms' potentials in each slab's middle, and followed to the interface along any field there.", "check_against_measurements": {"summary": "The barriers were compared with published measurements on 249 pairs, whatever face was measured and with a pair's two barriers related by its measured gap, and were 0.45 eV off for electrons and 0.53 for holes (root mean square), with the largest misses on wide gaps. Their differences between two substrates under one metal beat predicting none, though for electrons only narrowly without the gaps of over 5 eV, but those between two metals on one substrate didn't: they were 0.44 eV off against 0.38, though 70% of those measured at 0.2 eV or more had the right sign. The works were compared with those of 62 pairs, mostly from liquid drops on ceramics or glass and then raised by 28% (the median by which the solid metals' calculated surface energies exceed their liquids' measured surface tensions), and were 0.76 J/m² too high on average, most of all on nitrides, SiC and diamond, and their differences were worse than predicting none (1.04 against 0.54 J/m²). The dipole is unchecked. Where two metals' barriers were calculated to differ by 0.65 eV or more, the measured difference was typically a third of that, so a ranking of metals is the calculation's, and may not hold in real contacts. The 25 electron barriers that were calculated at 0.6 eV or less, with 1.5 eV or more for holes, were 0.5 eV too low on average. About a fifth of the library was added after this comparison: most of its magnets, ordered alloys and semimetals, every crystal of over 24 atoms, and those with Pr, Nd or a noble gas. Eleven electron barriers with those metals, seven of them Cr's, were then 0.77 eV off, or 0.43 without Cr on BN, which was 2.2 eV too low. Three more were stopped unfinished.", "properties": {"electron barrier": {"bar": "missed, with an error in a change of substrate of 0.63 eV, against a bar of 0.40 and 1.31 for predicting no change", "least_change_taken_as_resolved": "0.65 eV"}, "hole barrier": {"bar": "missed, with an error in a change of substrate of 0.80 eV, against a bar of 0.40 and 1.71 for predicting no change", "least_change_taken_as_resolved": "0.8 eV"}}, "failed": {"a barrier's change between two metals on one substrate": "an error of 0.44 eV, against a bar of 0.40 and 0.38 for predicting no change", "work of separation": "an error in a change of 1.04 J/m², against a bar of 0.45 and 0.54 for predicting no change"}}, "known_limit": "Against measurements of liquid metals on crystals with a gap, this method's works of separation did worse than predicting no change. They are those of ideal, clean faces, and can be many times the measured ones, above all on diamond, SiC and nitrides.", "warnings": ["Nothing tests how far the two crystals would react in time, or whether this interface could be grown. Other faces, endings or oxygen contents can give very different values."], "caution": "Some of these results are doubtful; see the notes after them.", "substrate": {"formula": "CaCd2Sb2", "space_group": "P-3m1", "lattice_lengths_A": [4.666, 4.666, 7.579], "face": "(0001)", "cells_in_the_ending": 1, "outer_planes_before_relaxing": "Cd, Sb at 1.0 Å, Ca at 2.8 Å", "on_the_relaxed_bare_face": "each element's outermost atom lies at a depth of 0.0 Å for Cd, 0.6 Å for Sb and 2.5 Å for Ca", "hse06_gap_eV": 0.58, "r2scan_rvv10_gap_without_spin_orbit_coupling_eV": 0.54, "spin_orbit_coupling_included": true, "bare_ionisation_energy_eV": 4.0, "bare_electron_affinity_eV": 3.42}, "film": {"formula": "YAg", "space_group": "Pm-3m", "lattice_lengths_A": [3.61, 3.61, 3.61], "face": "(110)", "cells_in_the_ending": 1, "outer_planes_before_relaxing": "YAg, YAg at 2.6 Å", "on_the_relaxed_bare_face": "each element's outermost atom lies at a depth of 0.0 Å for Y and 0.2 Å for Ag", "note": "The lattice lengths are the unstrained crystal's, and the bare levels the strained film's.", "bare_work_function_eV": 3.4}, "fit": "8 cells of YAg(110) on 8 of CaCd₂Sb₂(0001), with [1-11] along [5-4-10], in 150.8 Å² and 200 atoms; the film is strained by +3.9% and −1.6% in the plane and −0.9% along its normal", "values": {"electron_barrier_eV": 0.47, "hole_barrier_eV": 0.11, "work_of_separation_J_per_m2": 1.65, "shortest_distance_across_A": 2.67, "interface_dipole_eV": -0.49}, "standard_errors": {}, "definitions": {"electron_barrier_eV": "The substrate's conduction edge less the Fermi level.", "hole_barrier_eV": "The Fermi level less the substrate's valence edge.", "work_of_separation_J_per_m2": "The energy to part the interface into two relaxed slabs, with the film still strained.", "shortest_distance_across_A": "The shortest distance between an atom of the substrate and one of the film.", "interface_dipole_eV": "How far joining raises the film's levels against the substrate's, from where a common vacuum level puts them."}, "search": ["the learned potential PET-MAD, with D3's dispersion, relaxed 32 placings, and has a work of separation of 1.66 J/m² for this one", "CaCd₂Sb₂ ends, before relaxing and in one cell of its face, in Cd, Sb at 1.0 Å, Ca at 2.8 Å", "YAg ends, before relaxing and in one cell of its face, in YAg, YAg at 2.6 Å"], "other_endings": [], "bonding": "shortest distance across 2.67 Å (Ag–Cd, the film's atom first); contacts within 1.17 times their covalent radii and 0.7 Å of both atoms' shortest: Ag–Cd 6.6 per nm² at 2.67–2.96 Å, Y–Cd 9.3 per nm² at 3.05–3.39 Å, Y–Sb 8.0 per nm² at 3.11–3.67 Å, Ag–Sb 0.7 per nm² at 3.18 Å", "structure": {"cell_A": [[-2.333, 12.122, 0.0], [-11.664, -4.041, 0.0], [0.0, 0.0, 46.08]], "symbols": "Cd Sb Ca Sb Cd Cd Sb Ca Sb Cd Cd Sb Ca Sb Cd Cd Sb Ca Sb Cd Cd Sb Ca Sb Cd Cd Sb Ca Sb Cd Cd Sb Ca Sb Cd Cd Sb Ca Sb Cd Cd Sb Ca Sb Cd Cd Sb Ca Sb Cd Cd Sb Ca Sb Cd Cd Sb Ca Sb Cd Cd Sb Ca Sb Cd Cd Sb Ca Sb Cd Cd Sb Ca Sb Cd Cd Sb Ca Sb Cd Cd Sb Ca Sb Cd Cd Sb Ca Sb Cd Cd Sb Ca Sb Cd Cd Sb Ca Sb Cd Cd Sb Ca Sb Cd Cd Sb Ca Sb Cd Cd Sb Ca Sb Cd Cd Sb Ca Sb Cd Y Ag Y Ag Y Ag Y Ag Y Ag Y Ag Y Ag Y Ag Y Ag Y Ag Y Ag Y Ag Y Ag Y Ag Y Ag Y Ag Y Ag Y Ag Y Ag Y Ag Y Ag Y Ag Y Ag Y Ag Y Ag Y Ag Y Ag Y Ag Y Ag Y Ag Y Ag Y Ag Y Ag Y Ag Y Ag Y Ag Y Ag Y Ag Y Ag Y Ag", "substrate_atoms": 120, "positions_from_the_learned_potential_A": [[-7.0, 1.35, 6.69], [-9.33, 2.7, 7.23], [-9.33, 0.0, 9.19], [-7.0, 1.35, 10.96], [-9.33, 2.69, 11.98], [-7.0, 1.35, 13.94], [-9.33, 2.69, 14.96], [-9.33, 0.0, 16.75], [-7.0, 1.35, 18.54], [-9.33, 2.69, 19.56], [-7.0, 1.35, 21.52], [-9.36, 2.7, 22.53], [-9.4, -0.04, 24.26], [-7.07, 1.22, 25.96], [-9.2, 2.67, 27.19], [-9.33, 5.39, 6.69], [-11.67, 6.74, 7.23], [-11.66, 4.04, 9.19], [-9.33, 5.39, 10.96], [-11.66, 6.73, 11.98], [-9.33, 5.39, 13.94], [-11.66, 6.73, 14.96], [-11.66, 4.04, 16.75], [-9.33, 5.39, 18.54], [-11.66, 6.73, 19.56], [-9.33, 5.39, 21.52], [-11.64, 6.76, 22.55], [-11.65, 4.25, 24.39], [-9.17, 5.54, 26.46], [-11.78, 6.52, 27.12], [-2.33, 1.35, 6.69], [-4.67, 2.7, 7.23], [-4.67, 0.0, 9.19], [-2.33, 1.35, 10.96], [-4.67, 2.69, 11.98], [-2.33, 1.35, 13.94], [-4.67, 2.69, 14.96], [-4.67, 0.0, 16.75], [-2.33, 1.35, 18.54], [-4.67, 2.69, 19.56], [-2.33, 1.35, 21.52], [-4.68, 2.69, 22.52], [-4.63, -0.09, 24.17], [-2.19, 1.25, 26.0], [-4.66, 2.51, 26.66], [-4.67, 5.39, 6.69], [-7.0, 6.74, 7.23], [-7.0, 4.04, 9.19], [-4.67, 5.39, 10.96], [-7.0, 6.73, 11.98], [-4.67, 5.39, 13.94], [-7.0, 6.73, 14.96], [-7.0, 4.04, 16.75], [-4.67, 5.39, 18.54], [-7.0, 6.73, 19.56], [-4.67, 5.39, 21.52], [-7.01, 6.74, 22.53], [-7.09, 4.06, 24.26], [-4.67, 5.24, 25.95], [-5.73, 6.47, 28.24], [-7.0, 9.43, 6.69], [-7.0, -1.34, 7.23], [-9.33, 8.08, 9.19], [-7.0, 9.43, 10.96], [-7.0, -1.35, 11.98], [-7.0, 9.43, 13.94], [-7.0, -1.35, 14.96], [-9.33, 8.08, 16.75], [-7.0, 9.43, 18.54], [-7.0, -1.35, 19.56], [-7.0, 9.43, 21.52], [-7.02, -1.37, 22.55], [-9.3, 8.07, 24.42], [-6.83, 9.21, 26.31], [-6.93, -1.46, 27.01], [-9.33, -2.69, 6.69], [-11.67, -1.34, 7.23], [-11.66, -4.04, 9.19], [-9.33, -2.69, 10.96], [-11.66, -1.35, 11.98], [-9.33, -2.69, 13.94], [-11.66, -1.35, 14.96], [0.0, 0.0, 16.75], [-9.33, -2.69, 18.54], [-11.66, -1.35, 19.56], [-9.33, -2.69, 21.52], [-11.67, -1.36, 22.51], [-13.95, 8.05, 24.26], [-9.51, -2.68, 26.41], [-11.96, -0.9, 27.05], [-11.67, 1.35, 6.69], [-2.34, 6.74, 7.23], [-2.33, 4.04, 9.19], [-11.66, 1.35, 10.96], [-2.33, 6.73, 11.98], [-11.66, 1.35, 13.94], [-2.33, 6.73, 14.96], [-2.33, 4.04, 16.75], [-11.66, 1.35, 18.54], [-2.33, 6.73, 19.56], [-11.66, 1.35, 21.52], [-2.31, 6.76, 22.54], [-2.31, 4.03, 24.23], [-11.67, 1.62, 25.94], [-2.52, 6.92, 26.84], [-2.33, 9.43, 6.69], [-4.67, 10.78, 7.23], [-4.67, 8.08, 9.19], [-2.33, 9.43, 10.96], [-4.67, 10.78, 11.98], [-2.33, 9.43, 13.94], [-4.67, 10.78, 14.96], [-4.67, 8.08, 16.75], [-2.33, 9.43, 18.54], [-4.67, 10.78, 19.56], [-2.33, 9.43, 21.52], [-4.65, 10.76, 22.51], [-4.67, 8.06, 24.27], [-2.81, 9.75, 26.47], [-4.07, -0.36, 27.59], [-4.92, 10.06, 39.39], [-4.33, 7.03, 39.22], [-3.02, 8.29, 36.86], [-6.23, 8.8, 36.96], [-4.92, 10.06, 34.35], [-4.33, 7.03, 34.35], [-2.99, 8.38, 31.97], [-6.61, 8.83, 31.61], [-4.93, 9.45, 29.06], [-3.25, 6.94, 29.54], [-12.79, 2.48, 39.39], [-12.21, -0.55, 39.22], [-10.9, 0.72, 36.86], [-2.44, 5.26, 36.96], [-12.79, 2.48, 34.35], [-12.21, -0.55, 34.35], [-10.8, 0.6, 31.98], [-2.23, 5.26, 31.68], [-12.08, 1.96, 29.02], [-12.26, -0.9, 29.75], [-7.54, 7.54, 39.39], [-6.96, 4.51, 39.22], [-5.65, 5.77, 36.86], [-8.86, 6.27, 36.96], [-7.54, 7.53, 34.35], [-6.96, 4.5, 34.35], [-5.6, 5.97, 31.53], [-8.76, 6.39, 31.67], [-8.42, 7.84, 28.66], [-7.12, 4.4, 29.46], [-3.75, 4.0, 39.39], [-3.17, 0.97, 39.22], [-1.86, 2.23, 36.86], [-5.07, 2.74, 36.96], [-3.75, 4.0, 34.35], [-3.17, 0.97, 34.35], [-1.91, 2.19, 32.02], [-5.0, 2.81, 31.58], [-3.51, 4.06, 29.04], [-3.07, 1.14, 29.55], [-11.62, -3.58, 39.39], [-13.37, 5.52, 39.22], [-12.06, 6.78, 36.86], [-3.61, 11.32, 36.96], [-11.62, -3.58, 34.35], [-13.37, 5.51, 34.35], [-12.12, 6.71, 31.84], [-3.55, 11.34, 31.29], [-0.28, 0.27, 28.46], [-13.33, 5.4, 29.39], [-10.17, 5.01, 39.39], [-9.58, 1.98, 39.22], [-8.27, 3.24, 36.86], [-11.48, 3.75, 36.96], [-10.17, 5.01, 34.35], [-9.58, 1.98, 34.35], [-8.15, 3.34, 32.01], [-11.55, 3.58, 31.71], [-10.13, 4.91, 29.39], [-9.3, 2.0, 29.84], [-6.38, 1.47, 39.39], [-5.79, -1.56, 39.22], [-4.48, -0.29, 36.86], [-7.69, 0.21, 36.96], [-6.38, 1.47, 34.35], [-5.79, -1.56, 34.35], [-4.39, -0.3, 31.81], [-7.62, 0.26, 31.68], [-6.43, 1.48, 29.13], [-5.89, -1.45, 29.62], [-9.0, -1.05, 39.39], [-10.75, 8.04, 39.22], [-9.44, 9.3, 36.86], [-10.32, -2.31, 36.96], [-9.0, -1.05, 34.35], [-10.75, 8.04, 34.35], [-9.62, 9.33, 31.82], [-10.52, -2.5, 31.5], [-9.24, -1.01, 29.13], [-11.32, 8.06, 29.46]], "relaxed_positions_A": [[-7.0, 1.35, 6.69], [-9.33, 2.7, 7.23], [-9.33, 0.0, 9.19], [-7.0, 1.35, 10.96], [-9.33, 2.69, 11.98], [-7.0, 1.35, 13.94], [-9.33, 2.69, 14.96], [-9.33, 0.0, 16.75], [-7.0, 1.35, 18.54], [-9.33, 2.69, 19.56], [-7.0, 1.35, 21.52], [-9.36, 2.7, 22.53], [-9.4, -0.03, 24.29], [-7.04, 1.24, 25.99], [-9.21, 2.68, 27.19], [-9.33, 5.39, 6.69], [-11.67, 6.74, 7.23], [-11.66, 4.04, 9.19], [-9.33, 5.39, 10.96], [-11.66, 6.73, 11.98], [-9.33, 5.39, 13.94], [-11.66, 6.73, 14.96], [-11.66, 4.04, 16.75], [-9.33, 5.39, 18.54], [-11.66, 6.73, 19.56], [-9.33, 5.39, 21.52], [-11.64, 6.76, 22.54], [-11.66, 4.22, 24.38], [-9.23, 5.55, 26.44], [-11.81, 6.53, 27.16], [-2.33, 1.35, 6.69], [-4.67, 2.7, 7.23], [-4.67, 0.0, 9.19], [-2.33, 1.35, 10.96], [-4.67, 2.69, 11.98], [-2.33, 1.35, 13.94], [-4.67, 2.69, 14.96], [-4.67, 0.0, 16.75], [-2.33, 1.35, 18.54], [-4.67, 2.69, 19.56], [-2.33, 1.35, 21.52], [-4.67, 2.69, 22.51], [-4.63, -0.07, 24.22], [-2.18, 1.24, 26.01], [-4.63, 2.56, 26.76], [-4.67, 5.39, 6.69], [-7.0, 6.74, 7.23], [-7.0, 4.04, 9.19], [-4.67, 5.39, 10.96], [-7.0, 6.73, 11.98], [-4.67, 5.39, 13.94], [-7.0, 6.73, 14.96], [-7.0, 4.04, 16.75], [-4.67, 5.39, 18.54], [-7.0, 6.73, 19.56], [-4.67, 5.39, 21.52], [-7.01, 6.74, 22.53], [-7.09, 4.05, 24.29], [-4.69, 5.26, 25.9], [-5.67, 6.43, 28.27], [-7.0, 9.43, 6.69], [-7.0, -1.34, 7.23], [-9.33, 8.08, 9.19], [-7.0, 9.43, 10.96], [-7.0, -1.35, 11.98], [-7.0, 9.43, 13.94], [-7.0, -1.35, 14.96], [-9.33, 8.08, 16.75], [-7.0, 9.43, 18.54], [-7.0, -1.35, 19.56], [-7.0, 9.43, 21.52], [-7.01, -1.36, 22.54], [-9.31, 8.09, 24.42], [-6.85, 9.22, 26.3], [-6.92, -1.44, 27.06], [-9.33, -2.69, 6.69], [-11.67, -1.34, 7.23], [-11.66, -4.04, 9.19], [-9.33, -2.69, 10.96], [-11.66, -1.35, 11.98], [-9.33, -2.69, 13.94], [-11.66, -1.35, 14.96], [0.0, 0.0, 16.75], [-9.33, -2.69, 18.54], [-11.66, -1.35, 19.56], [-9.33, -2.69, 21.52], [-11.66, -1.37, 22.51], [-13.95, 8.03, 24.27], [-9.51, -2.68, 26.41], [-11.93, -0.95, 27.07], [-11.67, 1.35, 6.69], [-2.34, 6.74, 7.23], [-2.33, 4.04, 9.19], [-11.66, 1.35, 10.96], [-2.33, 6.73, 11.98], [-11.66, 1.35, 13.94], [-2.33, 6.73, 14.96], [-2.33, 4.04, 16.75], [-11.66, 1.35, 18.54], [-2.33, 6.73, 19.56], [-11.66, 1.35, 21.52], [-2.31, 6.75, 22.53], [-2.31, 4.02, 24.26], [-11.67, 1.6, 25.98], [-2.55, 6.85, 26.92], [-2.33, 9.43, 6.69], [-4.67, 10.78, 7.23], [-4.67, 8.08, 9.19], [-2.33, 9.43, 10.96], [-4.67, 10.78, 11.98], [-2.33, 9.43, 13.94], [-4.67, 10.78, 14.96], [-4.67, 8.08, 16.75], [-2.33, 9.43, 18.54], [-4.67, 10.78, 19.56], [-2.33, 9.43, 21.52], [-4.65, 10.76, 22.51], [-4.65, 8.07, 24.29], [-2.83, 9.71, 26.51], [-4.06, -0.36, 27.6], [-4.92, 10.08, 39.41], [-4.33, 7.05, 39.24], [-3.02, 8.31, 36.88], [-6.23, 8.82, 36.98], [-4.92, 10.07, 34.37], [-4.33, 7.04, 34.37], [-3.01, 8.43, 32.0], [-6.66, 8.83, 31.64], [-4.96, 9.45, 29.12], [-3.23, 6.95, 29.59], [-12.79, 2.5, 39.41], [-12.21, -0.53, 39.24], [-10.9, 0.73, 36.88], [-2.44, 5.28, 36.98], [-12.79, 2.5, 34.37], [-12.21, -0.53, 34.37], [-10.79, 0.6, 32.0], [-2.17, 5.29, 31.73], [-12.08, 1.91, 29.05], [-12.25, -0.93, 29.76], [-7.54, 7.55, 39.41], [-6.96, 4.52, 39.24], [-5.65, 5.78, 36.88], [-8.86, 6.29, 36.98], [-7.54, 7.55, 34.37], [-6.96, 4.52, 34.37], [-5.58, 5.99, 31.61], [-8.71, 6.42, 31.68], [-8.38, 7.83, 28.68], [-7.12, 4.46, 29.58], [-3.75, 4.02, 39.41], [-3.17, 0.99, 39.24], [-1.86, 2.25, 36.88], [-5.07, 2.75, 36.98], [-3.75, 4.01, 34.37], [-3.17, 0.98, 34.37], [-1.92, 2.23, 32.05], [-5.07, 2.79, 31.67], [-3.55, 4.07, 29.18], [-3.08, 1.09, 29.62], [-11.62, -3.56, 39.41], [-13.37, 5.53, 39.24], [-12.06, 6.79, 36.88], [-3.61, 11.34, 36.98], [-11.62, -3.56, 34.37], [-13.37, 5.53, 34.37], [-12.08, 6.73, 31.88], [-3.5, 11.37, 31.32], [-0.25, 0.22, 28.5], [-13.32, 5.42, 29.45], [-10.17, 5.03, 39.41], [-9.58, 2.0, 39.24], [-8.27, 3.26, 36.88], [-11.48, 3.77, 36.98], [-10.17, 5.02, 34.37], [-9.58, 1.99, 34.37], [-8.21, 3.34, 32.04], [-11.58, 3.58, 31.69], [-10.14, 4.93, 29.4], [-9.29, 2.0, 29.82], [-6.38, 1.49, 39.41], [-5.79, -1.54, 39.24], [-4.48, -0.28, 36.88], [-7.69, 0.23, 36.98], [-6.38, 1.49, 34.37], [-5.79, -1.54, 34.37], [-4.37, -0.3, 31.86], [-7.6, 0.3, 31.72], [-6.41, 1.54, 29.16], [-5.87, -1.43, 29.65], [-9.0, -1.03, 39.41], [-10.75, 8.06, 39.24], [-9.44, 9.32, 36.88], [-10.32, -2.3, 36.98], [-9.0, -1.04, 34.37], [-10.75, 8.05, 34.37], [-9.61, 9.35, 31.86], [-10.54, -2.51, 31.54], [-9.2, -1.05, 29.19], [-11.3, 8.03, 29.5]], "largest_force_eV_per_A": 0.02}, "notes_on_the_results": {"warnings": ["The joined cell has rearranged, moving an atom of Cd in CaCd₂Sb₂ by 2.0 Å, and another search could end elsewhere."]}, "run_times": ["structure search with the learned potential PET-MAD and D3 (200 atoms): 274 s on 16 vCPUs (AMD EPYC).", "r²SCAN+rVV10 potentials and edges of a bulk crystal in our DFT code (5 atoms): 4 s on 16 vCPUs (AMD EPYC).", "HSE06 band edges of a bulk crystal in our DFT code (5 atoms): 7 s on 16 vCPUs (AMD EPYC).", "r²SCAN+rVV10 relaxation of a slab in our DFT code, 3 runs (80 to 200 atoms): 174 to 1,064 s each on 16 vCPUs (Intel Xeon).", "r²SCAN+rVV10 single point of a slab in our DFT code (200 atoms): 707 s on 60 vCPUs (Intel Xeon).", "r²SCAN+rVV10 single point of a slab in our DFT code, 2 runs (80 to 120 atoms): 75 to 663 s each on 16 vCPUs (Intel Xeon)."]}